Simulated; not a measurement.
{"solid": "W3O8", "about": "A crystal that was tested as a rival to conductors in their atomic layer deposition. It may be unstable, or no solid at these temperatures. It was relaxed from a database's structure, with no shaking. No other forms were searched, so this needn't be the lowest or the usual one.", "method": "Plane-wave PAW DFT, with no Hubbard U or spin–orbit coupling. rev-vdW-DF2 made the structures, and the other functionals are single points on those. Each energy had a search for lower electronic states, and is extrapolated to no smearing. optB88-vdW is close kin to rev-vdW-DF2, so their agreement shows little, and RPBE has no dispersion, which leaves layered and molecular crystals strained or unbound. Every functional's thermal terms come from rev-vdW-DF2's harmonic phonons (by phonopy), at a fixed volume, with no electronic, magnetic or configurational entropy. Melting, sublimation and other changes of phase are ignored.", "lab_check": "This sort of solid hasn't been checked against measurements here.", "formation_in_eV_an_atom": {"from": "solid W and O₂ as an ideal gas at 1 bar", "static_energy": {"rev-vdW-DF2": -2.241, "r²SCAN+rVV10": -2.287, "optB88-vdW": -2.346, "RPBE": -1.937}, "agreement_on_that": "The methods agree on the sign, and range over 0.41 eV an atom, or 19% of their mean.", "enthalpy_at_298_K": {"rev-vdW-DF2": -2.228, "r²SCAN+rVV10": -2.274, "optB88-vdW": -2.333, "RPBE": -1.924}, "free_energy_at_200_°C": {"rev-vdW-DF2": -1.908, "r²SCAN+rVV10": -1.954, "optB88-vdW": -2.013, "RPBE": -1.604}, "free_energy_at_300_°C": {"rev-vdW-DF2": -1.842, "r²SCAN+rVV10": -1.888, "optB88-vdW": -1.947, "RPBE": -1.538}, "free_energy_at_400_°C": {"rev-vdW-DF2": -1.776, "r²SCAN+rVV10": -1.823, "optB88-vdW": -1.881, "RPBE": -1.473}}, "in_rev-vdW-DF2": {"space_group": "Pbam (55)", "volume_in_Å³_an_atom": 12.69, "shortest_distances_in_Å": {"O–O": 2.359, "O–W": 1.823, "W–W": 3.287}, "structure": {"cell": {"a_Å": 10.429, "b_Å": 14.088, "c_Å": 3.801, "alpha": 90.0, "beta": 90.0, "gamma": 90.0}, "fractional_positions": "W 0.5325 0.1141 0.0000; W 0.4675 0.8859 0.0000; W 0.0325 0.3859 0.0000; W 0.9675 0.6141 0.0000; W 0.7166 0.4136 0.0000; W 0.2834 0.5864 0.0000; W 0.2166 0.0864 0.0000; W 0.7834 0.9136 0.0000; W 0.8789 0.1664 0.0000; W 0.1211 0.8336 0.0000; W 0.3789 0.3336 0.0000; W 0.6211 0.6664 0.0000; O 0.5619 0.3474 0.0000; O 0.4381 0.6526 0.0000; O 0.0619 0.1526 0.0000; O 0.9381 0.8474 0.0000; O 0.6118 0.9876 0.0000; O 0.3882 0.0124 0.0000; O 0.1118 0.5124 0.0000; O 0.8882 0.4876 0.0000; O 0.6893 0.1715 0.0000; O 0.3107 0.8285 0.0000; O 0.1893 0.3285 0.0000; O 0.8107 0.6715 0.0000; O 0.8701 0.3123 0.0000; O 0.1299 0.6877 0.0000; O 0.3701 0.1877 0.0000; O 0.6299 0.8123 0.0000; O 0.8626 0.0313 0.0000; O 0.1374 0.9687 0.0000; O 0.3626 0.4687 0.0000; O 0.6374 0.5313 0.0000; O 0.5267 0.1164 0.5000; O 0.4733 0.8836 0.5000; O 0.0267 0.3836 0.5000; O 0.9733 0.6164 0.5000; O 0.7254 0.4089 0.5000; O 0.2746 0.5911 0.5000; O 0.2254 0.0911 0.5000; O 0.7746 0.9089 0.5000; O 0.8785 0.1703 0.5000; O 0.1215 0.8297 0.5000; O 0.3785 0.3297 0.5000; O 0.6215 0.6703 0.5000"}, "phonons": {"atoms_in_the_supercell": 132, "highest_in_cm⁻¹_with_no_LO–TO_splitting": 936, "zero_point_energy_in_eV_an_atom": 0.072, "entropy_at_298_K_in_J/K_a_mole_of_formula_units": 200.4}}, "run_times": ["rev-vdW-DF2 relaxation of a crystal (44 atoms): 14 s on 16 vCPUs (AMD EPYC).", "rev-vdW-DF2 single point, with a search for lower electronic states (44 atoms): 37 s on 16 vCPUs (AMD EPYC).", "r²SCAN+rVV10 single point, with a search for lower electronic states (44 atoms): 107 s on 16 vCPUs (AMD EPYC).", "optB88-vdW single point, with a search for lower electronic states (44 atoms): 38 s on 16 vCPUs (AMD EPYC).", "RPBE single point, with a search for lower electronic states (44 atoms): 42 s on 16 vCPUs (AMD EPYC).", "rev-vdW-DF2 forces for phonopy's finite displacements, in the DFT code (132 atoms): 456 s on 16 vCPUs (AMD EPYC)."]}